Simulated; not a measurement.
{"material": "P-4m2 InGaAs₂(001) [zincblende (100)] on P2₁2₁2₁ BaGeO₃(001)", "family": "junctions of semiconductors and insulators", "design": {"substrate": "BaGeO3", "film": "InGaAs2", "fit": 1}, "method": "One abrupt interface between two stoichiometric slabs in vacuum, at 0 K, with the film strained to the substrate. Indices are on the axes of each space group's standard setting. Each crystal was relaxed beforehand in r²SCAN+rVV10 in VASP. The learned potential PET-MAD ranked its faces and endings, and with D3 chose the arrangement, and but for magnetic metals and some other magnets set the film's thinning and inner displacements and each slab's far face, which DFT holds as they are. r²SCAN+rVV10 in our DFT code (PAW, 480 eV, dipole correction) relaxed up to 6 Å on each side of the interface, and the same atoms of each slab alone, for up to three pairs of endings. The values are those of the pair with the highest work of separation less the cost of its two cuts, which is the potential's less what the bare slabs gain in DFT. Band edges are those of the unstrained bulk crystals in HSE06, plus any spin–orbit shift from r²SCAN in VASP, lined up by the atoms' potentials in each slab's middle, and followed to the interface along any field there.", "check_against_measurements": {"summary": "The valence offsets were compared with published measurements on 103 pairs, whatever face was measured, and the conduction offsets on 40, many of them derived from measured gaps. They were 0.91 and 0.93 eV off (root mean square). Half of the valence offsets were within 0.38 eV, but 19 missed by over 1 eV, and the worst by 3.9 eV. Sorted afterwards, those with a face that is said to be made neutral by a partly filled plane, or with a warning of a field, did no better than predicting no change, and those with a gap of over 6 eV were about 1.2 eV off. The work and the dipole are unchecked. About a fifth of the library was added after this comparison: most of its magnets, ordered alloys and semimetals, every crystal of over 24 atoms, and those with Pr, Nd or a noble gas.", "properties": {"valence offset": {"bar": "missed, with a mean error in a change of 0.92 eV, against a bar of 0.35 and 1.76 for predicting no change", "least_change_taken_as_resolved": "0.95 eV"}, "conduction offset": {"bar": "missed, with a mean error in a change of 0.70 eV, against a bar of 0.35 and 1.42 for predicting no change", "least_change_taken_as_resolved": "0.95 eV"}}}, "warnings": ["Under this face, InGaAs₂'s ordered cell has planes with unlike shares of In and Ga, where a random alloy's are alike. So its bare levels and the values belong to this ordering and ending, and needn't be the alloy's.", "InGaAs₂ is a small ordered cell, which stands for a crystal whose mixed atoms are usually disordered. Its gap and band edges may differ from a random one's by a few tenths of an eV.", "Nothing tests how far the two crystals would react in time, or whether this interface could be grown. Other faces, endings or oxygen contents can give very different values."], "caution": "Some of these results are doubtful; see the notes after them.", "substrate": {"formula": "BaGeO3", "space_group": "P2_12_12_1", "lattice_lengths_A": [4.594, 5.7, 12.793], "face": "(001)", "cells_in_the_ending": 1, "outer_planes_before_relaxing": "O, Ba at 0.5 Å, GeO at 1.2 Å, O at 1.6 Å", "on_the_relaxed_bare_face": "each element's outermost atom lies at a depth of 0.0 Å for O, 0.4 Å for Ba and 1.1 Å for Ge", "hse06_gap_eV": 5.51, "r2scan_rvv10_gap_without_spin_orbit_coupling_eV": 4.32, "spin_orbit_coupling_included": true, "bare_ionisation_energy_eV": 6.62, "bare_electron_affinity_eV": 1.11}, "film": {"formula": "InGaAs2", "space_group": "P-4m2", "lattice_lengths_A": [4.129, 4.129, 5.929], "face": "(001)", "cells_in_the_ending": 2, "outer_planes_before_relaxing": "Ga, As₂ at 1.4 Å, In₂ at 3.0 Å", "on_the_relaxed_bare_face": "each element's outermost atom lies at a depth of 0.0 Å for Ga, 0.0 Å for As and 1.7 Å for In", "note": "The lattice lengths are the unstrained crystal's, and the bare levels the strained film's.", "hse06_gap_eV": 0.56, "r2scan_rvv10_gap_without_spin_orbit_coupling_eV": 0.33, "spin_orbit_coupling_included": true, "bare_ionisation_energy_eV": 4.95, "bare_electron_affinity_eV": 4.39}, "fit": "6 cells of InGaAs₂(001) on 4 of BaGeO₃(001), with [1-10] along [010], in 104.7 Å² and 216 atoms; the film is strained by +4.9% and −2.4% in the plane and −1.1% along its normal", "values": {"valence_offset_eV": 3.75, "conduction_offset_eV": -1.19, "work_of_separation_J_per_m2": 0.76, "shortest_distance_across_A": 1.93, "interface_dipole_eV": 2.08, "alignment": "straddling (type I), with the lower conduction edge in InGaAs₂ and the higher valence edge in InGaAs₂"}, "standard_errors": {}, "definitions": {"valence_offset_eV": "The film's valence edge less the substrate's.", "conduction_offset_eV": "The film's conduction edge less the substrate's.", "work_of_separation_J_per_m2": "The energy to part the interface into two relaxed slabs, with the film still strained.", "shortest_distance_across_A": "The shortest distance between an atom of the substrate and one of the film.", "interface_dipole_eV": "How far joining raises the film's levels against the substrate's, from where a common vacuum level puts them."}, "search": ["the learned potential PET-MAD, with D3's dispersion, relaxed 32 placings of 2 pairs of endings, and has a work of separation of 0.80 J/m² for this one", "BaGeO₃ ends, before relaxing and in one cell of its face, in O, Ba at 0.5 Å, GeO at 1.2 Å, O at 1.6 Å", "InGaAs₂(001) is made neutral by a partly filled outer plane, and ends, before relaxing and in 2 cells of its face, in Ga, As₂ at 1.4 Å, In₂ at 3.0 Å", "InGaAs₂'s indices are on its ordered cell's axes, and its (001) is the (100) face of its parent zincblende"], "other_endings": ["in the same DFT with InGaAs₂ ending in In, As₂ at 1.6 Å, Ga₂ at 3.0 Å, which ranks 0.08 J/m² behind: valence offset +3.59 eV, conduction offset −1.36 eV, dipole +1.57 eV and work of separation 0.72 J/m², with a bare ionisation energy of 4.59 eV for InGaAs₂ and In–O nearest across (its joined cell's furthest atom, of In, moved 0.92 Å)"], "bonding": "shortest distance across 1.93 Å (Ga–O, the film's atom first); contacts within 1.17 times their covalent radii and 0.7 Å of both atoms' shortest: Ga–O 2.9 per nm² at 1.93–1.97 Å, As–Ba 5.7 per nm² at 3.24–3.85 Å", "structure": {"cell_A": [[0.0, 5.7, 0.0], [-18.375, 0.0, 0.0], [0.0, 0.0, 53.76]], "symbols": "O Ba O Ge O O Ge O Ba O O Ba O Ge O O Ge O Ba O O Ba O Ge O O Ge O Ba O O Ba O Ge O O Ge O Ba O O Ba O Ge O O Ge O Ba O O Ba O Ge O O Ge O Ba O O Ba O Ge O O Ge O Ba O O Ba O Ge O O Ge O Ba O O Ba O Ge O O Ge O Ba O O Ba O Ge O O Ge O Ba O O Ba O Ge O O Ge O Ba O O Ba O Ge O O Ge O Ba O Ga As As In In As As Ga Ga As As In In As As Ga Ga As As In In As As Ga Ga As As In In As As Ga Ga As As In In As As Ga Ga As As In In As As Ga Ga As As In In As As Ga Ga As As In In As As Ga Ga As As In In As As Ga Ga As As In In As As Ga Ga As As In In As As Ga Ga As As In In As As Ga", "substrate_atoms": 120, "positions_from_the_learned_potential_A": [[-12.7, 5.24, 6.58], [-10.48, 1.01, 6.98], [-12.71, 2.3, 7.51], [-13.0, 3.98, 7.69], [-10.2, 4.01, 8.03], [-12.5, 4.43, 9.39], [-10.72, 4.56, 9.66], [-10.43, 0.57, 9.75], [-12.78, 1.8, 10.47], [-10.38, 3.5, 10.97], [-12.61, 0.64, 12.84], [-10.23, 4.67, 13.32], [-12.59, 3.45, 13.97], [-12.29, 1.75, 14.12], [-10.51, 1.65, 14.44], [-12.81, 1.2, 15.76], [-10.0, 1.1, 16.08], [-10.29, 5.1, 16.23], [-12.52, 3.88, 16.88], [-10.31, 2.21, 17.36], [-12.66, 4.97, 19.36], [-10.47, 1.0, 19.74], [-12.69, 2.2, 20.55], [-13.01, 3.89, 20.65], [-10.16, 4.04, 21.01], [-12.52, 4.45, 22.31], [-10.75, 4.61, 22.59], [-10.43, 0.59, 22.75], [-12.88, 1.75, 23.46], [-10.39, 3.45, 23.85], [-8.11, 5.24, 6.58], [-5.88, 1.01, 6.98], [-8.11, 2.3, 7.51], [-8.4, 3.98, 7.69], [-5.61, 4.01, 8.03], [-7.91, 4.43, 9.39], [-6.13, 4.56, 9.66], [-5.83, 0.57, 9.75], [-8.19, 1.8, 10.47], [-5.78, 3.5, 10.97], [-8.02, 0.64, 12.84], [-5.63, 4.67, 13.32], [-7.99, 3.45, 13.97], [-7.7, 1.75, 14.12], [-5.92, 1.65, 14.44], [-8.21, 1.2, 15.76], [-5.4, 1.1, 16.08], [-5.69, 5.1, 16.23], [-7.93, 3.88, 16.88], [-5.72, 2.21, 17.36], [-8.06, 4.94, 19.4], [-5.89, 0.98, 19.69], [-8.16, 2.15, 20.55], [-8.38, 3.86, 20.7], [-5.62, 3.85, 20.93], [-7.8, 4.29, 22.38], [-6.01, 4.5, 22.55], [-5.78, 0.5, 22.55], [-8.07, 1.59, 23.35], [-5.47, 3.42, 23.83], [-3.52, 5.24, 6.58], [-1.29, 1.01, 6.98], [-3.52, 2.3, 7.51], [-3.81, 3.98, 7.69], [-1.01, 4.01, 8.03], [-3.31, 4.43, 9.39], [-1.53, 4.56, 9.66], [-1.24, 0.57, 9.75], [-3.6, 1.8, 10.47], [-1.19, 3.5, 10.97], [-3.42, 0.64, 12.84], [-1.04, 4.67, 13.32], [-3.4, 3.45, 13.97], [-3.11, 1.75, 14.12], [-1.32, 1.65, 14.44], [-3.62, 1.2, 15.76], [-0.81, 1.1, 16.08], [-1.1, 5.1, 16.23], [-3.34, 3.88, 16.88], [-1.13, 2.21, 17.36], [-3.64, 5.02, 19.23], [-1.26, 0.99, 19.64], [-3.5, 2.2, 20.33], [-3.85, 3.87, 20.49], [-1.03, 4.04, 20.63], [-3.3, 4.46, 22.1], [-1.5, 4.47, 22.33], [-1.2, 0.46, 22.47], [-3.43, 1.62, 23.1], [-1.19, 3.21, 23.42], [-17.3, 5.24, 6.58], [-15.07, 1.01, 6.98], [-17.3, 2.3, 7.51], [-17.59, 3.98, 7.69], [-14.79, 4.01, 8.03], [-17.09, 4.43, 9.39], [-15.32, 4.56, 9.66], [-15.02, 0.57, 9.75], [-17.38, 1.8, 10.47], [-14.97, 3.5, 10.97], [-17.21, 0.64, 12.84], [-14.82, 4.67, 13.32], [-17.18, 3.45, 13.97], [-16.89, 1.75, 14.12], [-15.1, 1.65, 14.44], [-17.4, 1.2, 15.76], [-14.59, 1.1, 16.08], [-14.88, 5.1, 16.23], [-17.12, 3.88, 16.88], [-14.91, 2.21, 17.36], [-17.17, 5.02, 19.23], [-15.05, 1.03, 19.69], [-17.3, 2.21, 20.39], [-17.61, 3.91, 20.46], [-14.79, 3.99, 20.96], [-17.17, 4.51, 22.11], [-15.43, 4.71, 22.47], [-15.07, 0.69, 22.53], [-17.53, 1.71, 23.3], [-15.19, 3.74, 23.89], [-1.17, 1.1, 47.18], [-5.64, 2.69, 47.15], [-2.83, 5.21, 47.15], [-7.3, 3.95, 45.45], [-4.24, 1.1, 45.51], [-2.72, 2.51, 43.88], [-5.76, 5.38, 43.88], [-1.18, 1.1, 42.54], [-4.24, 3.95, 42.54], [-5.77, 2.52, 41.2], [-2.71, 5.37, 41.2], [-7.3, 3.95, 39.61], [-4.24, 1.1, 39.61], [-2.71, 2.52, 38.03], [-5.77, 5.37, 38.03], [-1.18, 1.1, 36.68], [-4.24, 3.95, 36.68], [-5.77, 2.52, 35.33], [-2.71, 5.37, 35.33], [-7.3, 3.95, 33.74], [-4.24, 1.1, 33.74], [-2.71, 2.52, 32.16], [-5.77, 5.37, 32.16], [-1.18, 1.1, 30.81], [-4.24, 3.95, 30.81], [-5.78, 2.54, 29.51], [-2.67, 5.36, 29.4], [-7.28, 4.03, 27.93], [-4.29, 1.11, 27.92], [-2.87, 2.51, 26.19], [-6.07, 0.02, 26.28], [-4.74, 3.91, 25.56], [-13.42, 1.1, 47.18], [-17.89, 2.69, 47.15], [-15.08, 5.21, 47.15], [-1.18, 3.95, 45.45], [-16.49, 1.1, 45.51], [-14.97, 2.51, 43.88], [-18.01, 5.38, 43.88], [-13.43, 1.1, 42.54], [-16.49, 3.95, 42.54], [-18.02, 2.52, 41.2], [-14.96, 5.37, 41.2], [-1.18, 3.95, 39.61], [-16.49, 1.1, 39.61], [-14.96, 2.52, 38.03], [-18.02, 5.37, 38.03], [-13.43, 1.1, 36.68], [-16.49, 3.95, 36.68], [-18.02, 2.52, 35.33], [-14.96, 5.37, 35.33], [-1.18, 3.95, 33.74], [-16.49, 1.1, 33.74], [-14.96, 2.52, 32.16], [-18.02, 5.37, 32.16], [-13.43, 1.1, 30.81], [-16.49, 3.95, 30.81], [-18.07, 2.54, 29.41], [-14.93, 5.34, 29.51], [-1.17, 3.96, 27.66], [-16.51, 1.03, 27.94], [-14.63, 2.13, 26.47], [-17.81, 5.34, 26.07], [-15.93, 3.9, 25.65], [-7.3, 1.1, 47.18], [-11.77, 2.69, 47.15], [-8.96, 5.21, 47.15], [-13.43, 3.95, 45.45], [-10.36, 1.1, 45.51], [-8.84, 2.51, 43.88], [-11.88, 5.38, 43.88], [-7.3, 1.1, 42.54], [-10.36, 3.95, 42.54], [-11.89, 2.52, 41.2], [-8.83, 5.37, 41.2], [-13.43, 3.95, 39.61], [-10.36, 1.1, 39.61], [-8.83, 2.52, 38.03], [-11.89, 5.37, 38.03], [-7.3, 1.1, 36.68], [-10.36, 3.95, 36.68], [-11.89, 2.52, 35.33], [-8.83, 5.37, 35.33], [-13.43, 3.95, 33.74], [-10.36, 1.1, 33.74], [-8.83, 2.52, 32.16], [-11.89, 5.37, 32.16], [-7.3, 1.1, 30.81], [-10.36, 3.95, 30.81], [-11.89, 2.53, 29.51], [-8.85, 5.38, 29.52], [-13.37, 3.95, 27.91], [-10.4, 1.06, 27.95], [-8.68, 2.36, 26.46], [-11.96, 5.48, 26.23], [-10.32, 3.86, 25.7]], "relaxed_positions_A": [[-12.7, 5.24, 6.58], [-10.48, 1.01, 6.98], [-12.71, 2.3, 7.51], [-13.0, 3.98, 7.69], [-10.2, 4.01, 8.03], [-12.5, 4.43, 9.39], [-10.72, 4.56, 9.66], [-10.43, 0.57, 9.75], [-12.78, 1.8, 10.47], [-10.38, 3.5, 10.97], [-12.61, 0.64, 12.84], [-10.23, 4.67, 13.32], [-12.59, 3.45, 13.97], [-12.29, 1.75, 14.12], [-10.51, 1.65, 14.44], [-12.81, 1.2, 15.76], [-10.0, 1.1, 16.08], [-10.29, 5.1, 16.23], [-12.52, 3.88, 16.88], [-10.31, 2.21, 17.36], [-12.67, 4.97, 19.32], [-10.48, 0.99, 19.78], [-12.71, 2.21, 20.51], [-13.02, 3.9, 20.62], [-10.16, 4.03, 20.99], [-12.52, 4.46, 22.27], [-10.76, 4.61, 22.58], [-10.43, 0.59, 22.69], [-12.89, 1.76, 23.46], [-10.4, 3.45, 23.82], [-8.11, 5.24, 6.58], [-5.88, 1.01, 6.98], [-8.11, 2.3, 7.51], [-8.4, 3.98, 7.69], [-5.61, 4.01, 8.03], [-7.91, 4.43, 9.39], [-6.13, 4.56, 9.66], [-5.83, 0.57, 9.75], [-8.19, 1.8, 10.47], [-5.78, 3.5, 10.97], [-8.02, 0.64, 12.84], [-5.63, 4.67, 13.32], [-7.99, 3.45, 13.97], [-7.7, 1.75, 14.12], [-5.92, 1.65, 14.44], [-8.21, 1.2, 15.76], [-5.4, 1.1, 16.08], [-5.69, 5.1, 16.23], [-7.93, 3.88, 16.88], [-5.72, 2.21, 17.36], [-8.07, 4.93, 19.37], [-5.9, 0.97, 19.72], [-8.16, 2.15, 20.51], [-8.38, 3.85, 20.68], [-5.62, 3.84, 20.91], [-7.81, 4.29, 22.35], [-6.02, 4.49, 22.54], [-5.78, 0.49, 22.5], [-8.08, 1.59, 23.36], [-5.49, 3.4, 23.81], [-3.52, 5.24, 6.58], [-1.29, 1.01, 6.98], [-3.52, 2.3, 7.51], [-3.81, 3.98, 7.69], [-1.01, 4.01, 8.03], [-3.31, 4.43, 9.39], [-1.53, 4.56, 9.66], [-1.24, 0.57, 9.75], [-3.6, 1.8, 10.47], [-1.19, 3.5, 10.97], [-3.42, 0.64, 12.84], [-1.04, 4.67, 13.32], [-3.4, 3.45, 13.97], [-3.11, 1.75, 14.12], [-1.32, 1.65, 14.44], [-3.62, 1.2, 15.76], [-0.81, 1.1, 16.08], [-1.1, 5.1, 16.23], [-3.34, 3.88, 16.88], [-1.13, 2.21, 17.36], [-3.65, 5.02, 19.21], [-1.27, 1.0, 19.67], [-3.5, 2.2, 20.29], [-3.86, 3.87, 20.47], [-1.02, 4.04, 20.6], [-3.3, 4.46, 22.07], [-1.49, 4.47, 22.31], [-1.2, 0.46, 22.44], [-3.44, 1.6, 23.12], [-1.19, 3.2, 23.38], [-17.3, 5.24, 6.58], [-15.07, 1.01, 6.98], [-17.3, 2.3, 7.51], [-17.59, 3.98, 7.69], [-14.79, 4.01, 8.03], [-17.09, 4.43, 9.39], [-15.32, 4.56, 9.66], [-15.02, 0.57, 9.75], [-17.38, 1.8, 10.47], [-14.97, 3.5, 10.97], [-17.21, 0.64, 12.84], [-14.82, 4.67, 13.32], [-17.18, 3.45, 13.97], [-16.89, 1.75, 14.12], [-15.1, 1.65, 14.44], [-17.4, 1.2, 15.76], [-14.59, 1.1, 16.08], [-14.88, 5.1, 16.23], [-17.12, 3.88, 16.88], [-14.91, 2.21, 17.36], [-17.19, 5.03, 19.19], [-15.06, 1.03, 19.71], [-17.3, 2.23, 20.33], [-17.61, 3.92, 20.43], [-14.79, 4.0, 20.93], [-17.16, 4.52, 22.07], [-15.42, 4.72, 22.45], [-15.08, 0.7, 22.5], [-17.52, 1.72, 23.31], [-15.19, 3.74, 23.87], [-1.18, 1.11, 47.18], [-5.65, 2.7, 47.15], [-2.84, 5.22, 47.15], [-7.31, 3.96, 45.45], [-4.25, 1.11, 45.51], [-2.73, 2.52, 43.88], [-5.76, 5.38, 43.88], [-1.18, 1.1, 42.54], [-4.25, 3.95, 42.54], [-5.78, 2.53, 41.19], [-2.71, 5.38, 41.19], [-7.31, 3.95, 39.61], [-4.25, 1.1, 39.61], [-2.71, 2.53, 38.02], [-5.78, 5.38, 38.02], [-1.18, 1.1, 36.68], [-4.25, 3.95, 36.68], [-5.78, 2.53, 35.33], [-2.71, 5.38, 35.33], [-7.31, 3.95, 33.74], [-4.25, 1.1, 33.74], [-2.71, 2.53, 32.16], [-5.78, 5.38, 32.16], [-1.18, 1.1, 30.81], [-4.25, 3.95, 30.81], [-5.79, 2.55, 29.5], [-2.69, 5.37, 29.4], [-7.28, 4.03, 27.94], [-4.3, 1.13, 27.89], [-2.85, 2.53, 26.18], [-6.07, 0.01, 26.23], [-4.72, 3.92, 25.55], [-13.43, 1.11, 47.18], [-17.9, 2.7, 47.15], [-15.09, 5.22, 47.15], [-1.19, 3.96, 45.45], [-16.5, 1.11, 45.51], [-14.98, 2.52, 43.88], [-18.01, 5.38, 43.88], [-13.43, 1.1, 42.54], [-16.5, 3.95, 42.54], [-18.03, 2.53, 41.19], [-14.96, 5.38, 41.19], [-1.18, 3.95, 39.61], [-16.5, 1.1, 39.61], [-14.96, 2.53, 38.02], [-18.03, 5.38, 38.02], [-13.43, 1.1, 36.68], [-16.5, 3.95, 36.68], [-18.03, 2.53, 35.33], [-14.96, 5.38, 35.33], [-1.18, 3.95, 33.74], [-16.5, 1.1, 33.74], [-14.96, 2.53, 32.16], [-18.03, 5.38, 32.16], [-13.43, 1.1, 30.81], [-16.5, 3.95, 30.81], [-18.07, 2.55, 29.41], [-14.95, 5.35, 29.49], [-1.18, 3.97, 27.7], [-16.53, 1.02, 27.93], [-14.66, 2.14, 26.44], [-17.85, 5.33, 26.04], [-15.96, 3.92, 25.65], [-7.31, 1.11, 47.18], [-11.78, 2.7, 47.15], [-8.97, 5.22, 47.15], [-13.44, 3.96, 45.45], [-10.37, 1.11, 45.51], [-8.85, 2.52, 43.88], [-11.89, 5.38, 43.88], [-7.31, 1.1, 42.54], [-10.37, 3.95, 42.54], [-11.9, 2.53, 41.19], [-8.84, 5.38, 41.19], [-13.43, 3.95, 39.61], [-10.37, 1.1, 39.61], [-8.84, 2.53, 38.02], [-11.9, 5.38, 38.02], [-7.31, 1.1, 36.68], [-10.37, 3.95, 36.68], [-11.9, 2.53, 35.33], [-8.84, 5.38, 35.33], [-13.43, 3.95, 33.74], [-10.37, 1.1, 33.74], [-8.84, 2.53, 32.16], [-11.9, 5.38, 32.16], [-7.31, 1.1, 30.81], [-10.37, 3.95, 30.81], [-11.89, 2.53, 29.5], [-8.86, 5.39, 29.5], [-13.38, 3.95, 27.91], [-10.41, 1.07, 27.93], [-8.68, 2.38, 26.44], [-11.98, 5.48, 26.19], [-10.32, 3.88, 25.69]], "largest_force_eV_per_A": 0.063}, "notes_on_the_results": {"warnings": ["InGaAs₂'s bare levels, and so the dipole, are those of its partly filled plane, and may be far from a real surface's. So may the line-up, where the crystals hardly bond.", "Alone, the slab of InGaAs₂ has rearranged, moving an atom of Ga by 1.2 Å, much as in the joined cell. Its bare levels are that slab's, and the work is measured against it."]}, "run_times": ["structure search with the learned potential PET-MAD and D3 (216 atoms): 660 s on 16 vCPUs (AMD EPYC).", "r²SCAN+rVV10 potentials and edges of a bulk crystal in our DFT code, 2 runs (4 to 20 atoms): 6 to 19 s each on 16 vCPUs (AMD EPYC).", "HSE06 band edges of a bulk crystal in our DFT code (20 atoms): 12 s on 60 vCPUs (AMD EPYC).", "HSE06 band edges of a bulk crystal in our DFT code (4 atoms): 7 s on 16 vCPUs (AMD EPYC).", "r²SCAN+rVV10 relaxation of a slab in our DFT code, 5 runs (96 to 216 atoms): 243 to 2,272 s each on 16 vCPUs (AMD EPYC, Intel Xeon).", "r²SCAN+rVV10 single point of a slab in our DFT code, 5 runs (96 to 216 atoms): 113 to 794 s each on 16 vCPUs (AMD EPYC, Intel Xeon)."]}